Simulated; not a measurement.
{"formula": "Zr5InSb2", "space_group": "I4/mcm", "property": "Bader charges", "method": {"name": "r²SCAN, with Bader's analysis of the density", "program": "our DFT code", "known_error": "In our tests on over 100 crystals, our DFT code's and VASP's mean charges of an element differed by 0.01 e in the median, and by about 0.3 e at most, in perchlorates, where our DFT code's match a calculation with all the electrons."}, "notes": ["Sites are numbered by element in the order of the structure's list, and are given only where an element's atoms differ by 0.05 e or more.", "A Bader charge is not an oxidation state: in a salt it's usually smaller, and in an alloy it also counts how the atoms share the space.", "Our own script averages the atoms' charges, and gives any maximum of the density on a bond between two like atoms of a non-metal or metalloid to those atoms.", "Electrons between the atoms, as in an electride, count as an atom's unless the density has a maximum there.", "The values leave out spin–orbit coupling."], "structure": {"cell": {"a": 11.234, "c": 5.658}, "sites": [["Zr", "4b", 0, 0.5, 0.25], ["Zr", "16k", 0.0778, 0.2226, 0], ["In", "4a", 0, 0, 0.25], ["Sb", "8h", 0.1632, 0.6632, 0]], "relaxed_in": "r²SCAN", "starting_structure": "a guess, made by putting other elements into another crystal's structure, and relaxing or resizing it with learned potentials"}, "values": {"mean_charges_e": {"Zr": 0.97, "In": -1.39, "Sb": -1.73}, "charges_of_unlike_sites_e": {"Zr1": 0.85, "Zr2": 1.0}, "mean_basin_volumes_Å3": {"Zr": 18.1, "In": 26.0, "Sb": 30.9}}, "ground_state": {"method": "r²SCAN", "program": "our DFT code", "energy_above_hull_meV_per_atom": 0, "magnetic_order": "none"}, "run_times": {"this_property": ["Our DFT code, r²SCAN single point with Bader charges (16 atoms, 320 k-points): 16 s on 16 vCPUs (AMD EPYC)."]}}